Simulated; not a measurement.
{"formula": "CaSn2O5", "space_group": "P-1", "property": "phonon spectrum", "method": {"name": "harmonic phonons by finite displacements in r²SCAN", "program": "The DFT code for the forces and phonopy 4.13 for the interpolation, with our own scripts for the force constants and sums", "known_error": "In our tests of r²SCAN on insulators without moments, the highest optical frequency at Γ, without any longitudinal shift, was typically 1.3% from the measured one (91 crystals) and the entropy at 298 K 1.2% (62), with nine in ten within about 6 and 4%, but one soft polar mode was 30% too low."}, "notes": ["The force constants are from frozen waves at 8 distinct wavevectors, on a superlattice that is at least 10 Å across.", "The LO–TO splitting is from Born charges and ε∞ found by perturbation theory with r²SCAN.", "The optical frequencies at Γ are without the shift of the longitudinal modes.", "The sums over the modes are given whether or not the crystal survives to each temperature, and leave out anharmonicity and thermal expansion.", "An instability between the calculated wavevectors could be missed, as could a weak one to a uniform strain.", "The Debye temperature is that of a Debye spectrum with the same mean frequency, and can lie far from the usual one, which rests on the sound waves.", "The dispersion's lines are in the reciprocal axes of the conventional cell, and run from Γ up to the wave that doubles the primitive cell. A point with * is interpolated, which is least sure for the lowest branches, and can make a real mode imaginary. At ζ = 0 the longitudinal modes have their shift for that direction.", "Wavevectors q are in the reciprocal axes of the conventional cell.", "The values leave out spin–orbit coupling.", "The remaining notes are on the crystal's structure and ground state.", "The gap of an oxide of Zn, Cd, In or tetravalent Sn in r²SCAN is often half the real one."], "caution": "The crystal's structure or ground state is in some doubt; see the notes after the results.", "structure": {"cell": {"a": 5.417, "b": 6.108, "c": 7.461, "alpha": 108.29, "beta": 92.13, "gamma": 114.24}, "sites": [["Ca", "2i", 0.3464, 0.7024, 0.2499], ["Sn", "1a", 0, 0, 0], ["Sn", "1b", 0, 0, 0.5], ["Sn", "2i", 0.3706, 0.7363, 0.7628], ["O", "2i", 0.0256, 0.669, 0.871], ["O", "2i", 0.2032, 0.0309, 0.2626], ["O", "2i", 0.263, 0.8581, 0.5656], ["O", "2i", 0.3036, 0.371, 0.6477], ["O", "2i", 0.407, 0.1786, 0.9767]], "relaxed_in": "r²SCAN", "starting_structure": "a guess, made by putting other elements into another crystal's structure, and relaxing or resizing it with learned potentials"}, "values": {"has_imaginary_modes": false, "highest_frequency_cm-1": 743, "optical_frequencies_at_gamma_cm-1": [75, 92, 119, 139, 149, 164, 165, 174, 185, 202, 211, 214, 223, 238, 247, 263, 268, 270, 282, 290, 292, 330, 335, 350, 356, 371, 375, 413, 423, 436, 449, 500, 501, 518, 525, 557, 593, 600, 612, 622, 635, 637, 665, 700, 716], "highest_longitudinal_frequency_at_gamma_cm-1": 743, "frequencies_at_zone_boundary_cm-1": {"q = (0, 1/2, 0)": [46, 68, 93, 102, 110, 131, 146, 150, 150, 165, 178, 179, 198, 205, 213, 230, 234, 248, 254, 273, 278, 283, 289, 297, 309, 341, 352, 366, 370, 399, 416, 428, 439, 460, 497, 503, 517, 541, 585, 599, 600, 618, 633, 663, 667, 678, 695, 739], "q = (0, 0, 1/2)": [51, 72, 80, 88, 102, 103, 135, 145, 152, 166, 188, 190, 202, 203, 220, 234, 246, 252, 253, 270, 276, 282, 299, 305, 329, 335, 353, 360, 365, 391, 414, 414, 443, 462, 511, 514, 530, 551, 573, 587, 597, 610, 635, 641, 668, 668, 718, 719], "q = (1/2, 1/2, 0)": [55, 83, 99, 105, 111, 125, 136, 141, 142, 165, 168, 187, 190, 198, 208, 216, 231, 233, 263, 269, 276, 280, 299, 315, 318, 340, 346, 365, 375, 421, 430, 434, 438, 479, 485, 508, 521, 560, 573, 584, 609, 610, 621, 654, 655, 689, 709, 724], "q = (1/2, 0, 1/2)": [65, 91, 106, 106, 108, 112, 136, 147, 161, 166, 169, 176, 192, 196, 220, 223, 233, 251, 258, 262, 280, 283, 288, 296, 309, 331, 355, 367, 380, 406, 425, 433, 436, 471, 505, 522, 547, 554, 573, 581, 605, 623, 628, 635, 656, 663, 699, 733], "q = (1/2, 0, 0)": [67, 77, 89, 96, 104, 122, 138, 143, 143, 162, 166, 185, 189, 195, 201, 215, 223, 262, 264, 272, 284, 286, 294, 301, 306, 332, 356, 374, 379, 402, 420, 435, 461, 462, 476, 515, 557, 560, 576, 590, 610, 617, 623, 634, 640, 672, 712, 728], "q = (0, 1/2, 1/2)": [71, 79, 88, 108, 117, 132, 139, 140, 152, 171, 183, 192, 194, 196, 207, 230, 238, 263, 265, 273, 278, 281, 291, 296, 301, 325, 357, 359, 371, 398, 423, 429, 432, 460, 490, 501, 519, 547, 587, 592, 603, 611, 633, 661, 672, 672, 707, 734], "q = (1/2, 1/2, 1/2)": [78, 83, 96, 110, 121, 124, 134, 149, 152, 164, 168, 192, 193, 198, 205, 217, 229, 236, 251, 265, 290, 295, 302, 310, 320, 326, 340, 353, 387, 401, 423, 438, 448, 452, 503, 513, 537, 559, 572, 580, 600, 613, 627, 648, 666, 692, 698, 723]}, "dispersion_cm-1": {"(ζ, 0, 0)": {"ζ = 0": [0, 0, 0, 75, 93, 119, 139, 149, 164, 165, 174, 188, 208, 212, 216, 223, 238, 249, 263, 270, 279, 282, 290, 292, 335, 350, 351, 356, 371, 396, 413, 426, 449, 457, 501, 505, 518, 557, 593, 600, 612, 622, 630, 637, 640, 665, 716, 731], "ζ = 1/4*": [39, 54, 75, 89, 107, 118, 126, 146, 153, 163, 179, 187, 191, 202, 202, 223, 238, 253, 258, 275, 278, 288, 294, 297, 322, 339, 357, 363, 374, 403, 414, 429, 453, 460, 486, 513, 533, 561, 580, 601, 608, 622, 629, 631, 641, 670, 714, 730], "ζ = 1/2": [67, 77, 89, 96, 104, 122, 138, 143, 143, 162, 166, 185, 189, 195, 201, 215, 223, 262, 264, 272, 284, 286, 294, 301, 306, 332, 356, 374, 379, 402, 420, 435, 461, 462, 476, 515, 557, 560, 576, 590, 610, 617, 623, 634, 640, 672, 712, 728]}, "(0, ζ, 0)": {"ζ = 0": [0, 0, 0, 75, 112, 119, 139, 154, 164, 166, 174, 194, 202, 211, 223, 224, 238, 249, 263, 270, 275, 282, 290, 292, 335, 342, 356, 363, 371, 404, 413, 426, 439, 449, 501, 505, 518, 547, 557, 596, 600, 612, 628, 636, 665, 690, 716, 743], "ζ = 1/4*": [34, 50, 71, 99, 111, 123, 132, 150, 154, 169, 178, 185, 202, 207, 217, 228, 241, 248, 256, 271, 274, 278, 292, 313, 317, 328, 355, 368, 371, 404, 412, 426, 439, 456, 497, 508, 517, 542, 574, 590, 608, 614, 633, 639, 667, 686, 708, 741], "ζ = 1/2": [46, 68, 93, 102, 110, 131, 146, 150, 150, 165, 178, 179, 198, 205, 213, 230, 234, 248, 254, 273, 278, 283, 289, 297, 309, 341, 352, 366, 370, 399, 416, 428, 439, 460, 497, 503, 517, 541, 585, 599, 600, 618, 633, 663, 667, 678, 695, 739]}, "(0, 0, ζ)": {"ζ = 0": [0, 0, 0, 75, 99, 119, 139, 149, 164, 165, 174, 189, 207, 214, 223, 228, 238, 261, 263, 269, 280, 282, 290, 307, 334, 335, 352, 356, 371, 385, 413, 425, 449, 459, 501, 518, 520, 557, 575, 595, 600, 612, 634, 636, 665, 669, 716, 720], "ζ = 1/4*": [34, 42, 71, 78, 96, 113, 131, 148, 158, 174, 185, 188, 198, 207, 220, 233, 242, 257, 262, 272, 272, 283, 297, 304, 330, 337, 353, 359, 366, 388, 411, 422, 448, 459, 508, 515, 523, 557, 573, 589, 601, 610, 634, 639, 666, 669, 717, 720], "ζ = 1/2": [51, 72, 80, 88, 102, 103, 135, 145, 152, 166, 188, 190, 202, 203, 220, 234, 246, 252, 253, 270, 276, 282, 299, 305, 329, 335, 353, 360, 365, 391, 414, 414, 443, 462, 511, 514, 530, 551, 573, 587, 597, 610, 635, 641, 668, 668, 718, 719]}}, "density_of_states": {"bin_width_cm-1": 40, "percent_of_modes": [0, 4, 7, 8, 9, 8, 8, 8, 6, 4, 6, 4, 4, 4, 5, 7, 4, 3, 2]}, "mean_frequency_cm-1": 353, "mean_frequency_by_element_cm-1": {"Ca": 240, "Sn": 203, "O": 435}, "debye_temperature_of_the_mean_frequency_K": 677, "widest_gap_cm-1": 0, "zero_point_energy_meV_per_atom": 65.6, "vibrational_free_energy_meV_per_atom": {"50 K": 65, "100 K": 64, "200 K": 55, "298 K": 38, "600 K": -49, "1000 K": -220}, "vibrational_entropy_J_per_K_mol_atoms": {"50 K": 1.3, "100 K": 4.8, "200 K": 12.8, "298 K": 19.7, "600 K": 34.7, "1000 K": 46.8}, "isochoric_heat_capacity_J_per_K_mol_atoms": {"50 K": 2.8, "100 K": 7.9, "200 K": 15.2, "298 K": 19.2, "600 K": 23.2, "1000 K": 24.3}, "isochoric_specific_heat_at_298_K_J_per_g_K": 0.429, "mean_on_site_force_constant_N_per_m": {"Ca": 160, "Sn": 409, "O": 209}, "rms_displacement_along_one_axis_at_298_K_Å": {"Ca": 0.084, "Sn": 0.067, "O": 0.09}, "rms_displacement_along_one_axis_at_0_K_Å": {"Ca": 0.047, "Sn": 0.032, "O": 0.057}, "rms_displacement_by_axis_at_298_K_Å": {"Ca": {"a": 0.084, "b": 0.082, "c": 0.092}, "Sn": {"a": 0.062, "b": 0.068, "c": 0.068}, "O": {"a": 0.085, "b": 0.097, "c": 0.091}}}, "ground_state": {"method": "r²SCAN", "program": "dft", "energy_above_hull_meV_per_atom": 68, "magnetic_order": "none"}, "notes_on_the_results": {"notes": ["The zone's boundary is listed only where a wave doubles the cell. The softest mode there has 66% of its kinetic energy on Sn, 19% on Ca and 15% on O, and moves the atoms mostly along c. Ca moves furthest.", "The spectrum has no gap wider than 6 cm⁻¹.", "The remaining notes are on the crystal's structure and ground state.", "Learned potentials relaxed some other structures of this formula and put them higher, and DFT didn't calculate them, so one may still be lower."]}, "run_times": {"this_property": ["r²SCAN single point, 232 runs: from 5 s (16 atoms, 96 k-points) to 23 s (32 atoms, 48 k-points) on 16 vCPUs (AMD EPYC), summing to 61 min.", "r²SCAN DFPT permittivity and Born charges with their ground state (16 atoms, 80 k-points, further k-points of its own for the field's response): 32 s on 16 vCPUs (AMD EPYC).", "phonopy, phonon spectrum and thermal properties from given force constants (16 atoms): 24 s on 4 vCPUs (Intel Xeon).", "phonopy, phonon density of states from given force constants (16 atoms): 10 s on 4 vCPUs (Intel Xeon).", "phonopy, phonon dispersion from given force constants (16 atoms): 1 s on 4 vCPUs (Intel Xeon).", "Together these used 17 vCPU-hours."]}}